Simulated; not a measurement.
{"formula": "CaRhGe2", "space_group": "Cmcm", "property": "plasma frequency and Fermi velocity", "method": {"name": "r²SCAN", "program": "The DFT code and BoltzTraP2 26.3.1", "known_error": "In our tests on 28 metals, its plasma frequencies missed the measured ones by 13% in the median and were mostly too high, most of all in the magnets Fe and FeSn, at 1.7 and 2.6 times the measured."}, "notes": ["BoltzTraP2 interpolated the bands from 228 irreducible k-points. The sums over the Fermi surface are at 300 K, without spin–orbit coupling. The plasma frequency is Drude's, unscreened. All electrons are taken to have one mean free path λ, which isn't calculated. Correlations that make electrons heavier are left out."], "values": {"plasma_frequency_eV": 4.65, "rms_fermi_velocity_1e5_m_per_s": 6.22, "resistivity_times_mean_free_path_1e-16_ohm_m2": 14.9, "lowest_plasma_frequency_eV": 3.73, "highest_plasma_frequency_eV": 5.63, "resistivity_times_mean_free_path_along_best_axis_1e-16_ohm_m2": 11.0, "resistivity_times_mean_free_path_along_worst_axis_1e-16_ohm_m2": 20.8}, "structure": {"cell": {"a": 4.137, "b": 10.692, "c": 6.815}, "sites": [["Ca", "4c", 0, 0.0672, 0.25], ["Rh", "4c", 0, 0.7912, 0.25], ["Ge", "8f", 0, 0.3492, 0.0515]], "relaxed_in": "r²SCAN", "starting_structure": "a guess, made by putting other elements into another crystal's structure, and relaxing or resizing it with learned potentials"}, "ground_state": {"method": "r²SCAN", "program": "dft", "energy_above_hull_meV_per_atom": 88, "magnetic_order": "none"}, "notes_on_the_results": {"notes": ["The plasma frequency is 5.63 eV along a, 4.40 along c and 3.73 along b, with a root mean square of 4.65. On their own k-mesh, these sums have 0.40 states per eV and atom at the Fermi level.", "The resistivity times λ is 11.0 × 10⁻¹⁶ Ω m² along a, 16.0 along c and 20.8 along b, with a harmonic mean of 14.9."]}, "run_times": {"this_property": ["r²SCAN single point with band energies (8 atoms, 300 k-points, bands at 102 k-points): 19 s on 4 vCPUs (AMD EPYC).", "r²SCAN single point with band energies, 2 runs (8 atoms, 300 k-points): 12 s (bands at 228 k-points) and 13 s (bands at 320 k-points) on 16 vCPUs (AMD EPYC).", "BoltzTraP2, band interpolation and Boltzmann transport, 2 runs (8 atoms, 6 bands): 7 s (102 irreducible k-points) and 8 s (228 irreducible k-points) on 4 vCPUs (AMD EPYC).", "Together these used 8.9 vCPU-minutes."]}}